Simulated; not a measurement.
{"formula": "K3Po2S", "space_group": "P-62m", "property": "plasma frequency and Fermi velocity", "method": {"name": "r²SCAN+rVV10", "program": "The DFT code and BoltzTraP2 26.3.1", "known_error": "In our tests on 28 metals, its plasma frequencies missed the measured ones by 13% in the median and were mostly too high, most of all in the magnets Fe and FeSn, at 1.7 and 2.6 times the measured."}, "notes": ["BoltzTraP2 interpolated the bands from 4830 irreducible k-points. The sums over the Fermi surface are at 300 K, without spin–orbit coupling. The plasma frequency is Drude's, unscreened. All electrons are taken to have one mean free path λ, which isn't calculated. Correlations that make electrons heavier are left out.", "The remaining notes are on the crystal's structure and ground state.", "Nearly all the compounds of Po from which the hull is built are copies of like elements' compounds, so a missing competing phase is likelier than usual."], "caution": "Some of these results are doubtful; see the notes after them.", "values": {"plasma_frequency_eV": 3.59, "rms_fermi_velocity_1e5_m_per_s": 6.42, "resistivity_times_mean_free_path_1e-16_ohm_m2": 44.3, "lowest_plasma_frequency_eV": 0.38, "highest_plasma_frequency_eV": 6.2, "resistivity_times_mean_free_path_along_best_axis_1e-16_ohm_m2": 15.7, "resistivity_times_mean_free_path_along_worst_axis_1e-16_ohm_m2": 495}, "structure": {"cell": {"a": 9.232, "c": 6.418}, "sites": [["K", "3f", 0.2893, 0, 0], ["K", "3g", 0.6821, 0, 0.5], ["Po", "4h", "1/3", "2/3", 0.2468], ["S", "2e", 0, 0, 0.3326]], "relaxed_in": "r²SCAN+rVV10", "starting_structure": "a guess, made by putting other elements into another crystal's structure, with its cell estimated from like compounds, by learned potentials and a fit to DFT's volumes"}, "ground_state": {"method": "r²SCAN+rVV10", "program": "dft", "energy_above_hull_meV_per_atom": 49, "magnetic_order": "none"}, "notes_on_the_results": {"notes": ["The plasma frequency is 0.38 eV in the ab plane and 6.20 along c, with a root mean square of 3.59. On their own k-mesh, these sums have 0.47 states per eV and atom at the Fermi level.", "The resistivity times λ is 495 × 10⁻¹⁶ Ω m² in the ab plane and 15.7 along c, with a harmonic mean of 44.3.", "Its free electrons move almost only along one direction. Such a metal often opens a gap by a Peierls distortion, which needs a larger cell or less symmetry than the relaxation allows.", "The remaining notes are on the crystal's structure and ground state.", "Spin–orbit coupling takes the ground state's density of states at the Fermi level from 0.42 to 0.28 per eV per atom."]}, "run_times": {"this_property": ["r²SCAN+rVV10 single point with band energies, 15 runs (12 atoms, 150 k-points): from 36 s (bands at 112 k-points) to 13 min (bands at 1,610 k-points) on 16 vCPUs, summing to 59 min.", "BoltzTraP2, band interpolation and Boltzmann transport, 6 runs (12 atoms, 6 bands): from 3 s (25 irreducible k-points) to 28 s (1,785 irreducible k-points) on 4 vCPUs (AMD EPYC), summing to 47 s.", "BoltzTraP2, band interpolation and Boltzmann transport (12 atoms, 6 bands, 4,830 irreducible k-points): 2.5 min on 32 vCPUs (AMD EPYC).", "Together these used 17 vCPU-hours."]}}